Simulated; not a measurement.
{"series": "Selective deposition: Hf(NMe₂)₄ [tetrakis(dimethylamido)hafnium] on a layer of pyrrole on each surface", "what_changes": "the surface", "about": "These values are gathered from the members' own records, and the series may have further members that aren't given here. A pair of members is compared in the methods that have both. The methods disagree on it if two put it in opposite orders, each by more than any stated margin, and it's otherwise too close to tell if one is within that margin. Signs are counted likewise. A percentage is null where the mean size is within the margin. Agreement between methods doesn't show that they're right.", "quantities": [{"quantity": "the whole precursor's adsorption energy on the full layer, in eV", "methods_and_checks": ["Plane-wave PAW DFT on slabs in the DFT code. Learned potentials proposed the structures, r²SCAN+rVV10 converged them, and any other method is a single point on those. Energies have no zero-point terms. Each member has the fastest of its searched reactions, by transition-state theory at 250 °C and 10 Pa, so the sort can change along the series. A product can fall back until its by-product leaves, or until a further step uses it up, which is assumed to take a second. An H atom that splits off an arriving molecule on a metal is assumed not to return. The layer is one packing in a small periodic cell, on an ideal slab, and a missing molecule repeats in every cell. A real layer has a range of gaps, and boundaries and dirt, and can spread aside to make room. A co-reactant can also change it, as by hydrolysing a silane's remaining ligands. So these numbers don't say whether a real film grows. No barrier in a layer has been checked against a measurement. Forty cases on layers were searched again, from another seed and with twice the effort. In r²SCAN+rVV10, 76 bound states moved by 0.06 eV on average (5% of the binding), and three were lower by 0.2 to 0.9 eV. 126 reactions' tops moved by 0.15 eV (13% of their mean distance from the gas's level): 12 were lower by 0.2 to 1.3 eV, and 14 higher by 0.2 to 1.0. So the fastest rate at 250 °C moved over a hundredfold on 17 of 75 faces. Both searches share their potentials and their rules for sites, and can miss the same path. These are calculated steps on ideal slabs, and no forecast of whether or where a film grows, even where the methods agree. A rule that we built on such steps called 22 of 50 published cases of selective deposition rightly (44%), where always saying “no selectivity” gets 25."], "members": [{"member": "amorphous HfO₂ with 6.7 OH per nm²", "r²SCAN+rVV10": -0.98, "rev-vdW-DF2": -0.84, "optB88-vdW": -1.25, "HSE06-D3(BJ)": -1.1, "ωB97M-V": -1.13}, {"member": "bare Cu(111)", "r²SCAN+rVV10": -0.83, "rev-vdW-DF2": -0.75, "optB88-vdW": -1.06}, {"member": "bare W(110)", "r²SCAN+rVV10": -1.12, "rev-vdW-DF2": -0.91, "optB88-vdW": -1.28}], "agreement": {"margin": 0.1, "all methods": {"on_each_member's_sign": {"agree": 3, "disagree": 0}, "on_each_pair's_order": {"agree": 1, "disagree": 0, "too_close_to_tell": 2}}, "rev-vdW-DF2 against r²SCAN+rVV10": {"on_each_member's_sign": {"agree": 3, "disagree": 0}, "on_each_pair's_order": {"agree": 1, "disagree": 0, "too_close_to_tell": 2}, "mean_difference": 0.143, "mean_absolute_difference_as_percent_of_the_mean_size": 14.7, "mean_absolute_difference_in_changes_between_members_as_percent_of_their_mean_size": 44.8}, "optB88-vdW against r²SCAN+rVV10": {"on_each_member's_sign": {"agree": 3, "disagree": 0}, "on_each_pair's_order": {"agree": 2, "disagree": 0, "too_close_to_tell": 1}, "mean_difference": -0.22, "mean_absolute_difference_as_percent_of_the_mean_size": 22.5, "mean_absolute_difference_in_changes_between_members_as_percent_of_their_mean_size": 37.9}}}, {"quantity": "the energy of the fastest reaction's top on the full layer, from the reactants, in eV", "methods_and_checks": ["Plane-wave PAW DFT on slabs in the DFT code. Learned potentials proposed the structures, r²SCAN+rVV10 converged them, and any other method is a single point on those. Energies have no zero-point terms. Each member has the fastest of its searched reactions, by transition-state theory at 250 °C and 10 Pa, so the sort can change along the series. A product can fall back until its by-product leaves, or until a further step uses it up, which is assumed to take a second. An H atom that splits off an arriving molecule on a metal is assumed not to return. The layer is one packing in a small periodic cell, on an ideal slab, and a missing molecule repeats in every cell. A real layer has a range of gaps, and boundaries and dirt, and can spread aside to make room. A co-reactant can also change it, as by hydrolysing a silane's remaining ligands. So these numbers don't say whether a real film grows. No barrier in a layer has been checked against a measurement. Forty cases on layers were searched again, from another seed and with twice the effort. In r²SCAN+rVV10, 76 bound states moved by 0.06 eV on average (5% of the binding), and three were lower by 0.2 to 0.9 eV. 126 reactions' tops moved by 0.15 eV (13% of their mean distance from the gas's level): 12 were lower by 0.2 to 1.3 eV, and 14 higher by 0.2 to 1.0. So the fastest rate at 250 °C moved over a hundredfold on 17 of 75 faces. Both searches share their potentials and their rules for sites, and can miss the same path. These are calculated steps on ideal slabs, and no forecast of whether or where a film grows, even where the methods agree. A rule that we built on such steps called 22 of 50 published cases of selective deposition rightly (44%), where always saying “no selectivity” gets 25."], "members": [{"member": "amorphous HfO₂ with 6.7 OH per nm²", "note": "Hf(NMe₂)₄ → HfC₈H₂₄N₄(H)*, with what it took from the face in brackets. Its top is a constrained structure, and no saddle. Somewhere on its path other bonds changed too, or an inhibitor was pushed up.", "r²SCAN+rVV10": -0.65, "rev-vdW-DF2": -0.46, "optB88-vdW": -0.91, "HSE06-D3(BJ)": -0.74, "ωB97M-V": -0.81}, {"member": "bare Cu(111)", "note": "Hf(NMe₂)₄ → C₈H₂₃HfN₄* + H*, by C–H scission. Somewhere on its path inhibitors have moved across the face, with no barrier calculated for that.", "r²SCAN+rVV10": 0.1, "rev-vdW-DF2": 0.22, "optB88-vdW": -0.2}, {"member": "bare W(110)", "note": "[C₄H₃N]H* + Hf(NMe₂)₄ → [C₄H₃N]Hf(NMe₂)₃* + HNMe₂, where the inhibitor's group is in square brackets.", "r²SCAN+rVV10": 0.13, "rev-vdW-DF2": 0.38, "optB88-vdW": 0.31}], "agreement": {"margin": 0.1, "all methods": {"on_each_member's_sign": {"agree": 2, "disagree": 1}, "on_each_pair's_order": {"agree": 2, "disagree": 0, "too_close_to_tell": 1}}, "rev-vdW-DF2 against r²SCAN+rVV10": {"on_each_member's_sign": {"agree": 2, "disagree": 0, "too_close_to_tell": 1}, "on_each_pair's_order": {"agree": 2, "disagree": 0, "too_close_to_tell": 1}, "mean_difference": 0.187, "mean_absolute_difference_as_percent_of_the_mean_size": 63.6, "mean_absolute_difference_in_changes_between_members_as_percent_of_their_mean_size": 16.7}, "optB88-vdW against r²SCAN+rVV10": {"on_each_member's_sign": {"agree": 2, "disagree": 0, "too_close_to_tell": 1}, "on_each_pair's_order": {"agree": 2, "disagree": 0, "too_close_to_tell": 1}, "mean_difference": -0.127, "mean_absolute_difference_as_percent_of_the_mean_size": 84.1, "mean_absolute_difference_in_changes_between_members_as_percent_of_their_mean_size": 61.5}}}, {"quantity": "the whole precursor's adsorption energy on the layer with one molecule missing, in eV", "methods_and_checks": ["Plane-wave PAW DFT on slabs in the DFT code. Learned potentials proposed the structures, r²SCAN+rVV10 converged them, and any other method is a single point on those. Energies have no zero-point terms. Each member has the fastest of its searched reactions, by transition-state theory at 250 °C and 10 Pa, so the sort can change along the series. A product can fall back until its by-product leaves, or until a further step uses it up, which is assumed to take a second. An H atom that splits off an arriving molecule on a metal is assumed not to return. The layer is one packing in a small periodic cell, on an ideal slab, and a missing molecule repeats in every cell. A real layer has a range of gaps, and boundaries and dirt, and can spread aside to make room. A co-reactant can also change it, as by hydrolysing a silane's remaining ligands. So these numbers don't say whether a real film grows. No barrier in a layer has been checked against a measurement. Forty cases on layers were searched again, from another seed and with twice the effort. In r²SCAN+rVV10, 76 bound states moved by 0.06 eV on average (5% of the binding), and three were lower by 0.2 to 0.9 eV. 126 reactions' tops moved by 0.15 eV (13% of their mean distance from the gas's level): 12 were lower by 0.2 to 1.3 eV, and 14 higher by 0.2 to 1.0. So the fastest rate at 250 °C moved over a hundredfold on 17 of 75 faces. Both searches share their potentials and their rules for sites, and can miss the same path. These are calculated steps on ideal slabs, and no forecast of whether or where a film grows, even where the methods agree. A rule that we built on such steps called 22 of 50 published cases of selective deposition rightly (44%), where always saying “no selectivity” gets 25."], "members": [{"member": "amorphous HfO₂ with 6.7 OH per nm²", "r²SCAN+rVV10": -1.2, "rev-vdW-DF2": -0.92, "optB88-vdW": -1.41, "HSE06-D3(BJ)": -1.41, "ωB97M-V": -1.37}, {"member": "bare Cu(111)", "r²SCAN+rVV10": -1.33, "rev-vdW-DF2": -0.96, "optB88-vdW": -1.36}, {"member": "bare W(110)", "r²SCAN+rVV10": -1.18, "rev-vdW-DF2": -0.97, "optB88-vdW": -1.32}], "agreement": {"margin": 0.1, "all methods": {"on_each_member's_sign": {"agree": 3, "disagree": 0}, "on_each_pair's_order": {"agree": 0, "disagree": 0, "too_close_to_tell": 3}}, "rev-vdW-DF2 against r²SCAN+rVV10": {"on_each_member's_sign": {"agree": 3, "disagree": 0}, "on_each_pair's_order": {"agree": 0, "disagree": 0, "too_close_to_tell": 3}, "mean_difference": 0.287, "mean_absolute_difference_as_percent_of_the_mean_size": 23.2, "mean_absolute_difference_in_changes_between_members_as_percent_of_their_mean_size": 106.7}, "optB88-vdW against r²SCAN+rVV10": {"on_each_member's_sign": {"agree": 3, "disagree": 0}, "on_each_pair's_order": {"agree": 0, "disagree": 0, "too_close_to_tell": 3}, "mean_difference": -0.127, "mean_absolute_difference_as_percent_of_the_mean_size": 10.2, "mean_absolute_difference_in_changes_between_members_as_percent_of_their_mean_size": 120.0}}}, {"quantity": "the energy of the fastest reaction's top on the layer with one molecule missing, from the reactants, in eV", "methods_and_checks": ["Plane-wave PAW DFT on slabs in the DFT code. Learned potentials proposed the structures, r²SCAN+rVV10 converged them, and any other method is a single point on those. Energies have no zero-point terms. Each member has the fastest of its searched reactions, by transition-state theory at 250 °C and 10 Pa, so the sort can change along the series. A product can fall back until its by-product leaves, or until a further step uses it up, which is assumed to take a second. An H atom that splits off an arriving molecule on a metal is assumed not to return. The layer is one packing in a small periodic cell, on an ideal slab, and a missing molecule repeats in every cell. A real layer has a range of gaps, and boundaries and dirt, and can spread aside to make room. A co-reactant can also change it, as by hydrolysing a silane's remaining ligands. So these numbers don't say whether a real film grows. No barrier in a layer has been checked against a measurement. Forty cases on layers were searched again, from another seed and with twice the effort. In r²SCAN+rVV10, 76 bound states moved by 0.06 eV on average (5% of the binding), and three were lower by 0.2 to 0.9 eV. 126 reactions' tops moved by 0.15 eV (13% of their mean distance from the gas's level): 12 were lower by 0.2 to 1.3 eV, and 14 higher by 0.2 to 1.0. So the fastest rate at 250 °C moved over a hundredfold on 17 of 75 faces. Both searches share their potentials and their rules for sites, and can miss the same path. These are calculated steps on ideal slabs, and no forecast of whether or where a film grows, even where the methods agree. A rule that we built on such steps called 22 of 50 published cases of selective deposition rightly (44%), where always saying “no selectivity” gets 25."], "members": [{"member": "amorphous HfO₂ with 6.7 OH per nm²", "note": "O–H* + Hf(NMe₂)₄ → O–Hf(NMe₂)₃* + HNMe₂.", "r²SCAN+rVV10": -0.99, "rev-vdW-DF2": -0.66, "optB88-vdW": -1.13, "HSE06-D3(BJ)": -1.05, "ωB97M-V": -1.1}, {"member": "bare Cu(111)", "note": "Hf(NMe₂)₄ → C₈H₂₃HfN₄* + H*, by C–H scission.", "r²SCAN+rVV10": -0.38, "rev-vdW-DF2": -0.17, "optB88-vdW": -0.5}, {"member": "bare W(110)", "note": "[C₄H₃N]H* + Hf(NMe₂)₄ → [C₄H₃N]Hf(NMe₂)₃* + HNMe₂, where the inhibitor's group is in square brackets.", "r²SCAN+rVV10": -0.79, "rev-vdW-DF2": -0.57, "optB88-vdW": -0.83}], "agreement": {"margin": 0.1, "all methods": {"on_each_member's_sign": {"agree": 3, "disagree": 0}, "on_each_pair's_order": {"agree": 2, "disagree": 0, "too_close_to_tell": 1}}, "rev-vdW-DF2 against r²SCAN+rVV10": {"on_each_member's_sign": {"agree": 3, "disagree": 0}, "on_each_pair's_order": {"agree": 2, "disagree": 0, "too_close_to_tell": 1}, "mean_difference": 0.253, "mean_absolute_difference_as_percent_of_the_mean_size": 35.2, "mean_absolute_difference_in_changes_between_members_as_percent_of_their_mean_size": 19.7}, "optB88-vdW against r²SCAN+rVV10": {"on_each_member's_sign": {"agree": 3, "disagree": 0}, "on_each_pair's_order": {"agree": 3, "disagree": 0}, "mean_difference": -0.1, "mean_absolute_difference_as_percent_of_the_mean_size": 13.9, "mean_absolute_difference_in_changes_between_members_as_percent_of_their_mean_size": 16.4}}}]}